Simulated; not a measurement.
{"reaction": "MoOCl4 + PH3 → MoO(PH2)Cl3 + HCl", "what": "Protolysis in the gas: the PH2 of PH3 takes the place of Cl on Mo, and that leaves with its H.", "about": "One reaction of two uncharged molecules in the gas. The first is a precursor for atomic layer or chemical vapour deposition, a fragment of one or the product of its earlier exchanges, and the other a co-reactant, etchant, by-product or radical that it may meet. Such reactions run where doses overlap, and are only analogues of those on a surface. The reaction was listed by rule, so the same pair may react faster in another way, and its molecules may never have been made. Each is taken as a monomer, though some, such as BH3 and many of Al's, dimerise. Formulas show which atoms are joined, and no multiple bonds.", "method": {"program": "PySCF 2.15.1, in Gaussian basis sets with density fitting. Elements beyond Kr have scalar-relativistic core potentials, and lighter ones no relativity.", "search": "The learned potential OrbMol-v2 searched each molecule's shapes, conformers and spins. It sought the path from random guesses with the bonds half made, and by drawing the free molecules together, and followed each saddle down on both sides. Isomers of one complex are taken to interconvert freely.", "structures": "The lowest few forms of each molecule and the lowest path's saddles were relaxed in ωB97X-D3(BJ), in def2-TZVP with def2-SVP on C and H. So were that path's intermediates, and the reactants' complex and the deepest one where the potential binds them by over 34 kJ/mol, in one whole spin. That functional also gave the harmonic vibrations (by finite differences), the dipoles, the Mayer bond orders and the Hirshfeld charges, whose free atoms are spherical, spin-restricted Hartree–Fock ones.", "energies": "Single points on those structures in def2-TZVPD, with no counterpoise correction. ωB97M-V is the main method, and each molecule has the spin that is lowest in it. Open shells are unrestricted, and so is a singlet saddle, pair's complex or molecule with a partly filled d shell, where ωB97X-D3(BJ) finds that lower. Those states were tested for stability only in that functional, from which the others start. The d⁰ molecules of Cr, Ru and Os were tested too, unless a doubt says otherwise, but are taken as open shells only where all four functionals prefer that by 8 kJ/mol or more, since exact exchange favours it. Other singlet molecules are restricted and untested. r²SCAN has no exact exchange, and usually puts barriers too low. Spin–orbit coupling is left out, but for the levels of free O, OH and halogen atoms, which are from separate first-order PBE0 runs in our DFT code.", "CCSD(T)": "On restricted Hartree–Fock orbitals with a frozen core, in def2-TZVPP, plus MP2's change on going to def2-QZVPP. It isn't extrapolated to a complete basis. Transition metals' outer s and p shells, and the d shells of Ga to Br and In to I, are correlated in these valence bases with no counterpoise correction, which overbinds their saddles and complexes (by up to 26 kJ/mol, or 39%, in a few tests in MP2).", "thermal_terms": "Ideal gases at 1 bar, of rigid rotors with unscaled harmonic vibrations, each in one conformer. The entropy of modes under about 100 cm⁻¹ is damped by Grimme's formula. All the methods share these terms.", "rates": "Transition-state theory from the free reactants over each saddle, with Eckart's tunnelling. That is in series with their meeting, as hard spheres 5 Å across, and with the products' parting, by detailed balance with such a meeting (or for a single product, with its falling apart at kT/h). They're forward rates, in the limit of high pressure, with any complex in a steady state. An error of 10 kJ/mol changes one eightfold at 300 °C. The shared entropies' error can be tenfold too, and isn't in the spread."}, "known_errors": ["Against measurements on small molecules, ωB97M-V missed three of our five marks. Its reaction enthalpies are off by 7 kJ/mol on average (8%) in 27 cases with no transition metal, which passed, and by 20 (24%) in 14 with one, which missed. Its 16 rates of abstraction are off threefold on average, which passed. Its 12 other rates are off twentyfold, and their changes between like cases by 106%, which missed. The worst are its only two of transition metals: Ti(NMe2)4 with NH3 is ten million times too slow, for no known reason, and Fe(CO)4 with H2, which changes spin, 20,000 times too fast. Its 20 activation energies are off by 7 kJ/mol (42%), which missed. In that order CCSD(T), which lacks that Ti case, is off by 6%, 16%, elevenfold, eightfold and 21%. Four more cases have no calculated rate. Nearly all the rates are of silanes and germanes, and none is of Mo, W, Ru, Rh or Ir, nor of an exchange between centres, a silylation, an addition to an oxo or a transfer of O.", "In 47 random cases with a rate, most of them small, a separate search from other random starts gave one over ten times higher in 1 (2%), by 300,000 times, and over ten times lower in 2.", "DFT refines only the potential's lowest saddle for a stage, unless that fails. "], "molecules": {"MoOCl4": {"spin": "singlet", "reacting_bonds": ["Mo–Cl 2.27 Å, order 1.09"], "charges_e": ["Mo +0.82"], "dipole_D": 0.01, "symmetry_number": 4}, "PH3": {"spin": "singlet", "reacting_bonds": ["H–P 1.42 Å, order 0.98"], "dipole_D": 0.72, "symmetry_number": 3}, "MoO(PH2)Cl3": {"spin": "singlet", "reacting_bonds": ["Mo–P 2.48 Å, order 1.02"], "charges_e": ["Mo +0.73"], "dipole_D": 0.86, "symmetry_number": 1}, "HCl": {"spin": "singlet", "reacting_bonds": ["H–Cl 1.28 Å, order 0.99"], "dipole_D": 1.26, "symmetry_number": 1}}, "reaction_enthalpy_at_298_K_kJ_mol": {"ωB97M-V": 22.7, "PW6B95-D3(BJ)": 28.4, "PBE0-D3(BJ)": 25.6, "r²SCAN-D4": 42.9, "CCSD(T)": 22.9, "range": "20.2 kJ/mol, 71% of their mean size", "signs": "agree"}, "of_which_zero_point_kJ_mol": 0.3, "reaction_entropy_at_298_K_J_mol_K": 0.5, "ωB97M-V_reaction_free_energy_at_1_bar_kJ_mol": {"100 °C": 22.5, "200 °C": 22.3, "300 °C": 21.9, "400 °C": 21.4}, "paths": [{"whole_spin": "singlet", "tries": 192, "path": "The lowest found. A lower one may exist.", "stages": [{"saddle_between": "the reactants' complex and the products' complex, by descents in DFT", "imaginary_mode_cm-1": "992i", "enthalpy_over_the_free_reactants_at_298_K_kJ_mol": {"ωB97M-V": 58.0, "PW6B95-D3(BJ)": 53.9, "PBE0-D3(BJ)": 41.7, "r²SCAN-D4": 53.8, "CCSD(T)": 56.6, "range": "16.3 kJ/mol, 31% of their mean size", "signs": "agree"}, "of_which_zero_point_kJ_mol": -0.2, "entropy_at_298_K_J_mol_K": -152.1, "parting": ["Mo–Cl 2.78 Å, order 0.49", "H–P 1.64 Å, order 0.51"], "forming": ["Mo–P 2.51 Å, order 0.86", "H–Cl 1.60 Å, order 0.42"], "charge_on_the_first_reactants_atoms_e": -0.15, "structure_Å": "Mo 0.00 0.00 0.00; Cl -1.59 1.59 -0.05; Cl -0.15 -0.62 2.19; Cl -2.24 -1.65 -0.17; Cl 0.10 -0.51 -2.22; O 1.45 0.75 0.10; P 0.67 -2.42 -0.02; H -0.95 -2.60 -0.12; H 1.55 -2.71 -1.08; H 1.42 -2.77 1.11"}], "lowest_complexes_found": [{"what": "the reactants' complex", "enthalpy_over_the_free_reactants_at_298_K_kJ_mol": {"ωB97M-V": -34.0, "PW6B95-D3(BJ)": -37.9, "PBE0-D3(BJ)": -40.6, "r²SCAN-D4": -32.4, "range": "8.2 kJ/mol, 23% of their mean size", "signs": "agree"}, "entropy_at_298_K_J_mol_K": -141.7, "parting": ["Mo–Cl 2.29 Å, order 1.06", "H–P 1.41 Å, order 0.96"], "forming": ["Mo–P 2.78 Å, order 0.47", "H–Cl 3.32 Å, order 0.00"], "charge_on_the_first_reactants_atoms_e": -0.15}]}], "rates": {"°C": [100, 200, 300, 400], "log10_rate_constant_cm3_per_molecule_and_s": {"ωB97M-V": [-22.2, -20.4, -19.2, -18.2], "PW6B95-D3(BJ)": [-21.6, -19.9, -18.8, -17.9], "PBE0-D3(BJ)": [-19.9, -18.6, -17.7, -17.0], "r²SCAN-D4": [-21.6, -19.9, -18.8, -17.9], "CCSD(T)": [-22.0, -20.2, -19.0, -18.1], "range": [2.3, 1.8, 1.5, 1.2]}, "ωB97M-V_log10_chance_per_collision": [-12.8, -11.0, -9.9, -9.0], "ωB97M-V_limited_at_300_°C_by": "a saddle", "ωB97M-V_tunnelling_factor_at_the_highest_saddle": [2.0, 1.5, 1.3, 1.2]}, "run_times": ["search over shapes, conformers and spins, with the learned potential OrbMol-v2, 4 runs (2 to 8 atoms): 10 to 31 s each on 4 vCPUs (AMD EPYC, Intel Xeon).", "ωB97X-D3(BJ) relaxations and vibrations, and single points in four functionals, in PySCF, 2 runs (6 to 8 atoms): 326 to 545 s each on 8 vCPUs (AMD EPYC, Intel Xeon).", "ωB97X-D3(BJ) relaxations and vibrations, and single points in four functionals, in PySCF, 2 runs (2 to 4 atoms): 8 to 21 s each on 4 vCPUs (AMD EPYC).", "search for a reaction's path, with the learned potential OrbMol-v2, 2 runs (10 atoms): 162 to 327 s each on 16 vCPUs (AMD EPYC).", "ωB97X-D3(BJ) saddle search and vibrations, and single points in four functionals, in PySCF (10 atoms): 2,895 s on 8 vCPUs (AMD EPYC).", "ωB97X-D3(BJ) relaxation of a complex, its vibrations, and single points in four functionals, in PySCF (10 atoms): 1,149 s on 8 vCPUs (AMD EPYC).", "CCSD(T) in a triple-zeta basis, and MP2 in that and a quadruple-zeta one, in PySCF, 2 runs (8 to 10 atoms): 835 to 4,012 s each on 16 vCPUs (AMD EPYC, Intel Xeon).", "CCSD(T) in a triple-zeta basis, and MP2 in that and a quadruple-zeta one, in PySCF (6 atoms): 504 s on 8 vCPUs (AMD EPYC).", "CCSD(T) in a triple-zeta basis, and MP2 in that and a quadruple-zeta one, in PySCF, 2 runs (2 to 4 atoms): 4 to 7 s each on 4 vCPUs (AMD EPYC)."]}